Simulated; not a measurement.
{"formula": "NaSr2GaP3", "space_group": "C2/m", "property": "Bader charges", "method": {"name": "r²SCAN, with Bader's analysis of the density", "program": "our DFT code", "known_error": "In our tests on over 100 crystals, our DFT code's and VASP's mean charges of an element differed by 0.01 e in the median, and by about 0.3 e at most, in perchlorates, where our DFT code's match a calculation with all the electrons."}, "notes": ["Sites are numbered by element in the order of the structure's list, and are given only where an element's atoms differ by 0.05 e or more.", "A Bader charge is not an oxidation state: in a salt it's usually smaller, and in an alloy it also counts how the atoms share the space.", "Our own script averages the atoms' charges, and gives any maximum of the density on a bond between two like atoms of a non-metal or metalloid to those atoms."], "structure": {"cell": {"a": 13.446, "b": 9.036, "c": 11.537, "beta": 106.38}, "sites": [["Na", "4g", 0, 0.206, 0], ["Na", "4i", 0.1464, 0, 0.2301], ["Sr", "4e", 0.25, 0.25, 0], ["Sr", "4f", 0.25, 0.25, 0.5], ["Sr", "8j", 0.029, 0.2765, 0.6857], ["Ga", "4i", 0.1932, 0, 0.7305], ["Ga", "4i", 0.4086, 0, 0.8803], ["P", "4i", 0.0856, 0, 0.5094], ["P", "4i", 0.0879, 0, 0.8646], ["P", "4i", 0.4102, 0, 0.0944], ["P", "4i", 0.4128, 0, 0.487], ["P", "8j", 0.185, 0.2958, 0.2297]], "relaxed_in": "r²SCAN", "starting_structure": "a guess, made by putting other elements into another crystal's structure, and relaxing or resizing it with learned potentials"}, "values": {"mean_charges_e": {"Na": 0.82, "Sr": 1.44, "Ga": 0.74, "P": -1.48}, "charges_of_unlike_sites_e": {"Ga1": 0.7, "Ga2": 0.78, "P1": -1.16, "P2": -1.73, "P3": -1.52, "P4": -1.39, "P5": -1.53}, "mean_basin_volumes_Å3": {"Na": 9.9, "Sr": 19.7, "Ga": 14.6, "P": 34.7}}, "ground_state": {"method": "r²SCAN", "program": "our DFT code", "energy_above_hull_meV_per_atom": 0, "magnetic_order": "none"}, "notes_on_the_results": {"notes": ["The remaining notes are on the crystal's structure and ground state.", "At its size, the gap in r²SCAN is typically 20 to 40% too narrow, by our tests, and can be under half the real one."]}, "run_times": {"this_property": ["Our DFT code, r²SCAN single point with Bader charges (28 atoms, 72 k-points): 26 s on 16 vCPUs (Intel Xeon)."]}}